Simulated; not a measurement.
{"property": "how strain changes a point defect's energies", "host": "α-Al2O3", "formula": "Al2O3", "defect": "Y on a site of Al paired with an interstitial O", "symbol": "Y_Al–O_i", "method": "Plane-wave PAW DFT, in a supercell of 190 sites with one k-point away from Γ, Gaussian smearing of 0.01 eV and no symmetry, at 0 K and without vibrations, dispersion or spin–orbit coupling. Each charge starts from its own lowest site, structure and spin, which a search of many sites, rebonded shapes and random moves had found in r²SCAN and HSE06, without strain and with an older build. HSE06 relaxed the atoms to 0.005 eV/Å without strain, and to 0.01 at each strain of the series. DD-r²SCAN and r²SCAN each moved the atoms again, without strain. Each method has its own lattice and elastic constants, and its cutoff's middle is 510 eV in HSE06, 570 eV in DD-r²SCAN and 570 eV in r²SCAN. DD-r²SCAN is a dielectric-dependent global hybrid on r²SCAN, whose 32.2% of exact exchange is the inverse of r²SCAN's optical permittivity. G₀W₀ gives only the slope of the host's gap, on r²SCAN's orbitals and lattice and among 4×4×4 k-points. Each relaxed cell was searched for lower electronic states, with an open shell's net spin held. A strained one starts from the unstrained structure and magnetic order, so another form may come lower under strain. Dipoles come from the stress less the perfect supercell's, averaged over the defect's own symmetry. Charged formation energies have Kumagai and Oba's correction, with r²SCAN's static permittivity and its slope in the strain. Their dipoles take the band edge's own slope, in place of the program's estimated offset.", "known_error": "Against measurements, and as a share of their mean size, HSE06 missed the volumes of 12 dopants in Si, Ge, GaAs and diamond by 20% on average, the pressure shifts of 16 levels in Si, Ge, GaAs and InP by 19%, and the traceless dipoles of 6 defects in Si and diamond by 26%, with every clear sign right. Most of those levels' shifts are largely the band's own. No other host was checked, and so no oxide or nitride.", "definitions": "Strain and stress are positive in tension. The conventional cell's a lies along x and its b in the plane of x and y, and tensors are listed as xx, yy, zz, yz, xz and xy. The elastic dipole is minus the formation energy's slope in the strain, with the atoms' chemical potentials fixed. The relaxation volume is that energy's slope in the pressure, where 1 Å³ is 6.24 meV/GPa. It's the crystal's change of volume at a fixed number of sites. An atom's listed neighbours are only its nearest, and may leave out bonds that are over about a tenth longer. A charged defect's values depend on where its electrons go, and have the Fermi level tied to the valence band's top unless they name the conduction band. Where a strain splits either edge, dipoles and slopes take its mean, while the series takes the highest valence state and the lowest conduction one. Under biaxial strain the crystal is a film on the named plane with a free face, and under uniaxial stress a bar along the named direction with free sides, both by linear elasticity. Slopes are for the printed orientation under each equivalent plane or direction. The series takes at each sign the one that lowers the energy most, as if the defect could turn. Each charge is oriented and turned by itself, so the difference of two charges' printed slopes needn't be a level's. The values hold only for the printed form and its copies under the host's symmetry. Any form on an unlike site or along an unlike bond wasn't strained, though it can lie close in energy and have slopes of the other sign.", "notes": ["By the search it can also take the charge -2, at which it wasn't strained.", "All the methods share a supercell and k-point that needn't have the host's symmetry. Where an unpaired electron has nearly equal orbitals to choose from, that can pick one or turn the dipole."], "host_crystal": {"space_group": "R-3c", "a_b_c_Å": {"HSE06": [4.753, 4.753, 12.98], "DD-r²SCAN": [4.719, 4.719, 12.89], "r²SCAN": [4.759, 4.759, 12.996]}, "volume_per_atom_Å3": {"HSE06": 8.46, "DD-r²SCAN": 8.29, "r²SCAN": 8.5}, "bulk_modulus_GPa": {"HSE06": 258, "DD-r²SCAN": 277, "r²SCAN": 255}, "elastic_constants_in_HSE06_GPa": {"C11": 500, "C12": 166, "C13": 121, "C14": 21, "C24": -21, "C33": 503, "C44": 150, "C56": 21, "C66": 167}, "band_gap_eV": {"HSE06": 8.17, "DD-r²SCAN": 10.51, "r²SCAN": 7.15}, "gap_under_pressure_meV_per_GPa": {"HSE06": 51.3, "DD-r²SCAN": 50.2, "r²SCAN": 49.6, "G₀W₀": 56.8}, "dipole_to_add_per_unit_charge_for_the_conduction_band_in_HSE06_eV": [17.6, 17.6, 5.3, 0.0, 0.0, 0.0]}, "states": [{"charge": 2, "net_spin_μB": 2, "structure_in_HSE06": {"point_group_within_0.04_Å": "1", "in_words": "One Y has 7 O at 2.06 to 2.37 Å and 1 Al at 2.93 Å, and lies 0.37 Å from a site of Al, which in the perfect crystal has 6 neighbours at a mean 1.91 Å. One O lies between the sites, with 1 O at 1.37 Å and 1 Al at 1.81 Å. The host's other largest moves are O by 0.62 Å, Al by 0.41 Å, O by 0.34 Å and O by 0.32 Å. The largest moments, in μB, are 0.62 on O, 0.52 on O, 0.28 on O and 0.21 on O.", "nearest_atoms_Å": ["Y 0.81 0.87 0.04", "O -0.80 -0.87 -0.04", "O -0.42 -2.14 -0.40", "Al -1.76 -0.26 -1.46", "O 1.96 2.50 -0.48", "O 1.76 -0.90 -0.47", "O 0.17 -0.60 1.77", "O -1.28 1.28 -0.56", "O 0.10 2.16 1.77", "O 2.37 0.91 1.75", "Al -1.55 2.33 0.98", "O -3.12 2.35 -0.26"]}, "Bader_charges_and_volumes_in_HSE06": "Y +2.23 e and 10.8 Å³; O -0.61 e and 8.2 Å³; the perfect host's Al +2.59 e and 3.1 Å³; the perfect host's O -1.72 e and 12.0 Å³", "elastic_dipole_eV": {"HSE06": [33.9, 43.0, 40.9, -7.0, -1.1, -3.6], "DD-r²SCAN": [36.7, 46.9, 42.6, -7.2, -1.8, -4.0], "r²SCAN": [34.2, 42.3, 40.6, -6.9, -0.3, -4.0]}, "relaxation_volume_Å3": {"HSE06": 24.4, "DD-r²SCAN": 24.4, "r²SCAN": 24.5}, "relaxation_volume_with_the_Fermi_level_at_the_conduction_band_Å3": {"HSE06": 40.9, "DD-r²SCAN": 40.5, "r²SCAN": 40.4}, "slopes_of_the_formation_energy": {"meV_per_%_of_biaxial_strain": {"(0 0 1)": {"HSE06": -572, "DD-r²SCAN": -631, "r²SCAN": -574}}, "meV_per_%_of_strain_under_uniaxial_stress": {"[1 0 0]": {"HSE06": -154, "DD-r²SCAN": -170, "r²SCAN": -163}, "[0 1 0]": {"HSE06": -262, "DD-r²SCAN": -291, "r²SCAN": -266}, "[1 1 0]": {"HSE06": -185, "DD-r²SCAN": -207, "r²SCAN": -178}}}}, {"charge": 1, "net_spin_μB": 1, "structure_in_HSE06": {"point_group_within_0.04_Å": "1", "in_words": "One Y has 3 O at 2.02 to 2.08 Å, 4 O at 2.31 to 2.45 Å and 1 Al at 2.92 Å, and lies 0.40 Å from a site of Al, which in the perfect crystal has 6 neighbours at a mean 1.91 Å. One O has 1 O at 1.31 Å and 1 Al at 1.90 Å, and lies 0.51 Å from a site of O, which in the perfect crystal has 4 neighbours at a mean 1.91 Å. One O lies between the sites, with 1 O at 1.31 Å and 1 Al at 1.79 Å. The host's other largest moves are O by 0.37 Å, O by 0.36 Å, Al by 0.34 Å and Al by 0.34 Å. The largest moments, in μB, are 0.47 on O and 0.28 on O.", "nearest_atoms_Å": ["Y 0.65 0.95 -1.07", "O 0.27 -0.60 0.77", "O -0.92 -0.34 0.30", "Al -2.08 -0.41 1.66", "Al 0.75 -2.08 -0.32", "O 1.68 2.62 -1.55", "O 1.49 -0.87 -1.59", "O -1.36 1.06 -1.57", "O 2.11 0.97 0.72", "O -0.19 2.15 0.71", "Al 3.03 2.37 -0.16"]}, "Bader_charges_and_volumes_in_HSE06": "Y +2.21 e and 10.8 Å³; O -0.64 e and 8.6 Å³; O -0.45 e and 8.1 Å³", "elastic_dipole_eV": {"HSE06": [40.1, 33.8, 32.3, 3.6, -3.8, -3.6], "DD-r²SCAN": [42.9, 36.1, 33.1, 3.7, -4.2, -3.6], "r²SCAN": [40.1, 33.6, 32.1, 3.3, -3.1, -3.9]}, "relaxation_volume_Å3": {"HSE06": 21.9, "DD-r²SCAN": 21.6, "r²SCAN": 22.1}, "relaxation_volume_with_the_Fermi_level_at_the_conduction_band_Å3": {"HSE06": 30.1, "DD-r²SCAN": 29.6, "r²SCAN": 30.0}, "slopes_of_the_formation_energy": {"meV_per_%_of_biaxial_strain": {"(0 0 1)": {"HSE06": -582, "DD-r²SCAN": -631, "r²SCAN": -585}}, "meV_per_%_of_strain_under_uniaxial_stress": {"[1 0 0]": {"HSE06": -238, "DD-r²SCAN": -260, "r²SCAN": -242}, "[0 1 0]": {"HSE06": -221, "DD-r²SCAN": -238, "r²SCAN": -227}, "[1 1 0]": {"HSE06": -153, "DD-r²SCAN": -170, "r²SCAN": -150}}}}, {"charge": 0, "net_spin_μB": 0, "structure_in_HSE06": {"point_group_within_0.1_Å": "1", "in_words": "One Y has 7 O at 2.07 to 2.37 Å and 4 Al at 2.90 to 3.00 Å, and lies 0.29 Å from a site of Al, which in the perfect crystal has 6 neighbours at a mean 1.91 Å. One O lies between the sites, with 1 O at 1.39 Å and 1 Al at 1.72 Å. The host's other largest moves are O by 0.44 Å, O by 0.40 Å, Al by 0.38 Å and O by 0.37 Å.", "nearest_atoms_Å": ["Y -1.14 0.27 0.14", "O 1.14 -0.27 -0.15", "O 2.04 0.76 -0.41", "Al 1.03 -1.40 -1.44", "O -0.14 1.98 -0.48", "O -0.57 -1.59 -0.56", "O -3.16 0.42 -0.48", "O 0.26 0.47 1.91", "O -1.99 -1.05 1.78", "O -2.06 1.61 1.79", "Al 1.19 1.85 0.97", "Al -1.27 0.33 3.04", "Al -1.29 -2.54 0.88", "Al -3.68 1.68 0.90"]}, "Bader_charges_and_volumes_in_HSE06": "Y +2.22 e and 10.6 Å³; O -0.80 e and 8.6 Å³", "elastic_dipole_eV": {"HSE06": [34.8, 47.9, 28.9, 5.6, 4.5, 7.6], "DD-r²SCAN": [37.3, 50.9, 30.1, 5.9, 4.6, 8.1], "r²SCAN": [35.0, 48.0, 28.7, 5.6, 4.4, 7.5]}, "relaxation_volume_Å3": {"HSE06": 23.0, "DD-r²SCAN": 22.6, "r²SCAN": 23.2}, "slopes_of_the_formation_energy": {"meV_per_%_of_biaxial_strain": {"(0 0 1)": {"HSE06": -687, "DD-r²SCAN": -736, "r²SCAN": -695}}, "meV_per_%_of_strain_under_uniaxial_stress": {"[1 0 0]": {"HSE06": -146, "DD-r²SCAN": -161, "r²SCAN": -151}, "[0 1 0]": {"HSE06": -211, "DD-r²SCAN": -226, "r²SCAN": -215}, "[1 1 0]": {"HSE06": -366, "DD-r²SCAN": -393, "r²SCAN": -370}}}}], "levels": [{"transition": "(+2/+1)", "notes": ["In r²SCAN it lies outside the gap."], "above_the_valence_band_eV": {"HSE06": 0.23, "DD-r²SCAN": 1.25, "r²SCAN": -0.36}, "growth_of_its_distance_from_the_valence_band_meV_per_GPa": {"HSE06": -16, "DD-r²SCAN": -17, "r²SCAN": -15}, "growth_of_its_distance_from_the_conduction_band_meV_per_GPa": {"HSE06": 67, "DD-r²SCAN": 68, "r²SCAN": 65}}, {"transition": "(+1/0)", "above_the_valence_band_eV": {"HSE06": 1.2, "DD-r²SCAN": 2.15, "r²SCAN": 0.6}, "growth_of_its_distance_from_the_valence_band_meV_per_GPa": {"HSE06": 6, "DD-r²SCAN": 7, "r²SCAN": 7}, "growth_of_its_distance_from_the_conduction_band_meV_per_GPa": {"HSE06": 45, "DD-r²SCAN": 44, "r²SCAN": 43}}], "agreement_of_the_methods": "Each of the defect's volumes and slopes has 3 methods. Of the 21 that aren't close to zero, they agree on every sign, and their range is a median 7% of the largest size. They agree on the order of the charges' volumes.", "series_in_HSE06": {"hydrostatic_pressure": {"volume_change_%": [-1.5, 0.0, 1.5], "pressure_GPa": [3.99, 0.0, -3.74], "band_gap_eV": [8.369, 8.17, 7.973], "charge_+2": {"change_in_formation_energy_meV": [592, 0, -583], "the_same_at_the_conduction_band_meV": [990, 0, -977], "mean_distance_from_Y_to_its_4_nearest_O_Å": [2.145, 2.155, 2.165], "mean_distance_from_O_to_its_1_nearest_O_Å": [1.369, 1.372, 1.374]}, "charge_+1": {"change_in_formation_energy_meV": [533, 0, -521], "the_same_at_the_conduction_band_meV": [732, 0, -718], "mean_distance_from_Y_to_its_3_nearest_O_Å": [2.045, 2.054, 2.064], "mean_distance_from_O_to_its_1_nearest_O_Å": [1.308, 1.309, 1.31]}, "charge_0": {"change_in_formation_energy_meV": [560, 0, -547], "mean_distance_from_Y_to_its_6_nearest_O_Å": [2.175, 2.184, 2.192], "mean_distance_from_O_to_its_1_nearest_O_Å": [1.391, 1.393, 1.395]}, "(+2/+1)_above_the_valence_band_eV": [0.169, 0.228, 0.29], "(+1/0)_above_the_valence_band_eV": [1.232, 1.204, 1.178]}, "biaxial_strain_on_(0 0 1)": {"strain_%": [-2.0, -1.0, 0.0, 1.0, 2.0], "stress_GPa": [-13.01, -6.29, 0.0, 5.88, 11.37], "volume_change_per_unit_strain": 1.52, "band_gap_eV": [8.594, 8.408, 8.17, 7.843, 7.519], "rise_of_the_valence_top_beyond_its_mean_slope_meV": [222, 88, 0, -2, -6], "charge_+2": {"change_in_formation_energy_meV": [1606, 751, 0, -572, -1149], "the_same_at_the_conduction_band_meV": [2454, 1227, 0, -1226, -2451], "mean_distance_from_Y_to_its_4_nearest_O_Å": [2.129, 2.142, 2.155, 2.167, 2.179], "mean_distance_from_O_to_its_1_nearest_O_Å": [1.366, 1.369, 1.372, 1.374, 1.376]}, "charge_+1": {"change_in_formation_energy_meV": [1419, 678, 0, -576, -1140], "the_same_at_the_conduction_band_meV": [1843, 916, 0, -903, -1791], "mean_distance_from_Y_to_its_3_nearest_O_Å": [2.032, 2.043, 2.054, 2.066, 2.078], "mean_distance_from_O_to_its_1_nearest_O_Å": [1.309, 1.309, 1.309, 1.309, 1.309]}, "charge_0": {"change_in_formation_energy_meV": [1416, 698, 0, -677, -1334], "mean_distance_from_Y_to_its_6_nearest_O_Å": [2.158, 2.171, 2.184, 2.197, 2.21], "mean_distance_from_O_to_its_1_nearest_O_Å": [1.389, 1.391, 1.393, 1.395, 1.397]}, "(+2/+1)_above_the_valence_band_eV": [0.041, 0.155, 0.228, 0.224, 0.237], "(+1/0)_above_the_valence_band_eV": [1.202, 1.224, 1.204, 1.104, 1.01]}, "uniaxial_stress_along_[1 0 0]_unless_another_is_named": {"strain_%": [-1.0, 0.0, 1.0], "stress_GPa": [-4.3, 0.0, 4.23], "volume_change_per_unit_strain": 0.53, "band_gap_eV": [8.242, 8.17, 8.053], "rise_of_the_valence_top_beyond_its_mean_slope_meV": [40, 0, 0], "charge_+2": {"direction": ["[1 0 0]", null, "[0 1 0]"], "change_in_formation_energy_meV": [231, 0, -265], "the_same_at_the_conduction_band_meV": [375, 0, -499], "mean_distance_from_Y_to_its_4_nearest_O_Å": [2.153, 2.155, 2.161], "mean_distance_from_O_to_its_1_nearest_O_Å": [1.373, 1.372, 1.373]}, "charge_+1": {"direction": ["[1 1 0]", null, "[1 0 0]"], "change_in_formation_energy_meV": [192, 0, -239], "the_same_at_the_conduction_band_meV": [264, 0, -356], "mean_distance_from_Y_to_its_3_nearest_O_Å": [2.05, 2.054, 2.058], "mean_distance_from_O_to_its_1_nearest_O_Å": [1.31, 1.309, 1.309]}, "charge_0": {"direction": ["[1 0 0]", null, "[1 1 0]"], "change_in_formation_energy_meV": [148, 0, -363], "mean_distance_from_Y_to_its_6_nearest_O_Å": [2.179, 2.184, 2.188], "mean_distance_from_O_to_its_1_nearest_O_Å": [1.391, 1.393, 1.394]}, "(+2/+1)_above_the_valence_band_eV": [0.189, 0.228, 0.254], "(+1/0)_above_the_valence_band_eV": [1.161, 1.204, 1.08]}}, "run_times": ["HSE06 relaxation and search for lower states of the perfect supercell, in the DFT code (190 atoms): 35 s on one H200.", "HSE06 relaxation and search for lower states, in the DFT code, 3 runs (191 atoms): 32 to 56 s each on one H100.", "HSE06 relaxations and searches for lower states under strain of the perfect supercell, in the DFT code (190 atoms): 43 s on one H100.", "HSE06 relaxations and searches for lower states under strain of the perfect supercell, in the DFT code, 4 runs (190 atoms): 38 to 74 s each on one H200.", "HSE06 relaxations and searches for lower states under strain, in the DFT code, 3 runs (191 atoms): 152 to 192 s each on one H100.", "DD-r²SCAN relaxation and search for lower states of the perfect supercell, in the DFT code (190 atoms): 36 s on one H200.", "DD-r²SCAN relaxation and search for lower states, in the DFT code, 3 runs (191 atoms): 37 to 53 s each on one H100.", "r²SCAN relaxation and search for lower states of the perfect supercell, in the DFT code (190 atoms): 118 s on 8 vCPUs (AMD EPYC).", "r²SCAN relaxation and search for lower states, in the DFT code, 3 runs (191 atoms): 163 to 330 s each on 8 vCPUs (AMD EPYC 9755)."]}